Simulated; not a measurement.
{"formula": "K4Sr2SnP4", "space_group": "Cc", "property": "orbital make-up of the electronic states", "method": {"name": "r²SCAN+rVV10, with Löwdin's projections of the states", "program": "our DFT code", "known_error": "In our tests on 61 crystals, our DFT code and VASP agreed within 0.05 eV on a centre and 1 point on a share nine times in ten, but another choice of orbitals often changes a share by 10 to 60% of itself, and typically moves a centre by 0.1 eV, or by 0.3 for an early metal's d and 0.7 for a metal's p."}, "notes": ["Our DFT code projects the states on free atoms' orbitals, made orthogonal by Löwdin's method, and our own script averages over energy, so counts and shares are approximate.", "A shell's centre is the mean energy of the middle 80% of its filled states, over all its element's atoms, and its marks are the means around their 10% and 90% points. Its count includes its share of the bonds, so a formally empty shell has one too.", "Energies are from the valence-band top, and states are counted down to −17 eV. A shell may have gaps between its marks, so its centre is a mean and needn't be a level. Weight in a distant band can pull a mark far out, and the centre too.", "The shares of the highest filled and the lowest empty state are means over any states that are degenerate with them. Those within 0.3 eV can differ, since a flatter band nearby can outweigh that state.", "The empty d shell of Sr is projected on for the shares, and not for the counts.", "The d shell of Sr is wide enough to take in part of the neighbours' states, so its weight in the filled states can be too high.", "These states are calculated without spin–orbit coupling, which would split Sn 5p.", "The remaining notes are on the crystal's structure and ground state.", "The gap in r²SCAN+rVV10 is typically 20 to 30% too narrow, by our tests."], "caution": "Some of these results are doubtful; see the notes after them.", "values": {"filled_shells": {"K 3p": {"electrons_per_atom": 6.0, "centre_eV": -14.19, "lower_mark_eV": -14.4, "upper_mark_eV": -14.0}, "Sn 5s": {"electrons_per_atom": 1.2, "centre_eV": -7.76, "lower_mark_eV": -10.4, "upper_mark_eV": -5.2}, "Sn 5p": {"electrons_per_atom": 2.4, "centre_eV": null, "lower_mark_eV": null, "upper_mark_eV": -2.1}, "P 3p": {"electrons_per_atom": 4.6, "centre_eV": -1.04, "lower_mark_eV": -3.0, "upper_mark_eV": -0.3}}, "shares_within_0.3_eV_of_the_valence_band_top_percent": {"P 3p": 89, "Sr 4d": 5, "the rest": 6}, "shares_within_0.3_eV_of_the_conduction_band_bottom_percent": {"P 3p": 13, "Sn 5s": 6, "Sr 4d": 6, "Sn 5p": 2, "the rest": 73}, "shares_of_the_highest_filled_state_percent": {"P 3p": 92, "Sr 4d": 4, "the rest": 4}, "shares_of_the_lowest_empty_state_percent": {"P 3p": 7, "Sn 5s": 6, "Sr 4d": 5, "Sn 5p": 2, "the rest": 80}}, "structure": {"cell": {"a": 10.172, "b": 17.504, "c": 7.516, "beta": 93.62}, "sites": [["K", "4a", 0, 0.0716, 0], ["K", "4a", 0.0144, 0.2649, 0.8516], ["K", "4a", 0.0907, 0.4269, 0.5687], ["K", "4a", 0.297, 0.3541, 0.0408], ["Sr", "4a", 0.097, 0.233, 0.3435], ["Sr", "4a", 0.3037, 0.0254, 0.3562], ["Sn", "4a", 0.2995, 0.1654, 0.7382], ["P", "4a", 0.0043, 0.4055, 0.152], ["P", "4a", 0.1014, 0.0942, 0.5967], ["P", "4a", 0.2896, 0.1575, 0.0773], ["P", "4a", 0.3064, 0.3008, 0.6288]], "relaxed_in": "r²SCAN+rVV10", "starting_structure": "a guess, made by putting other elements into another crystal's structure, and relaxing or resizing it with learned potentials"}, "ground_state": {"method": "r²SCAN+rVV10", "program": "our DFT code", "energy_above_hull_meV_per_atom": 0, "magnetic_order": "none"}, "notes_on_the_results": {"notes": ["Part of Sn 5p lies far down, among the s bands, which pull its lower mark down to −8.8 eV, and can pull its centre too, which comes out at −4.17 eV, so neither is given as a value.", "The highest energy at which K 3p holds most of the states is −13.91 eV, and the next band begins 3.40 eV above that.", "The rest of the states lies in shells that aren't named, such as most elements' outer s, or in no orbital, as between the atoms. At the conduction-band bottom it is so large that the named shells are a poor description. Most metals' empty p shells aren't projected on, so their neighbours' counts and shares take in part of that weight."]}, "run_times": {"this_property": ["Our DFT code, r²SCAN+rVV10 single point with density of states, 2 runs (22 atoms, 36 k-points, 392-point k-mesh for the density of states): 2.3 to 4.7 min each on 16 vCPUs.", "Of these, the runs added for the analysis of the shells (methods run: r²SCAN+rVV10) used 37 vCPU-minutes.", "Of these, the runs added for the analysis of the band edges (methods run: r²SCAN+rVV10) used 75 vCPU-minutes.", "A calculation may also rest on runs that weren't added for it."]}}